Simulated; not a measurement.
{"series": "Local modes of N_O–P_Si(+1) across hosts", "what_changes": "the host", "about": "These values are gathered from the members' own records, and the series may have further members that aren't given here. A pair of members is compared in the methods that have both. The methods disagree on it if two put it in opposite orders, each by more than any stated margin, and it's otherwise too close to tell if one is within that margin. Signs are counted likewise. A percentage is null where the mean size is within the margin. Agreement between methods doesn't show that they're right.", "quantities": [{"quantity": "the harmonic wavenumber of the highest local vibrational mode of the defect's light atoms and their neighbours, in cm⁻¹", "methods_and_checks": ["Plane-wave PAW DFT in VASP, by finite displacements, in cells of 64 to 224 sites. Each method relaxes the defect itself, on one fixed lattice. A mode counts as local only outside the host's phonon bands, so a defect with none may still vibrate faster than one whose mode lies in a gap between them. Another method's value is for the mode that is highest in r²SCAN, though it may not be that method's own highest. It's r²SCAN's value times their ratio, which may be from a smaller cell or fewer k-points. A small v is a vacancy. For modes of heavier atoms, r²SCAN passed a check against 45 measured lines in semiconductors, with none in an oxide. It found no mode for one. Its harmonic values of the rest were 2.0% off on average and 9% at worst, and its changes between defects in one host were 8% off, with the right sign in 269 of the 270 that were over 3%. HSE06 was about 2% off, and PBEsol and RPBE 3 to 4% too low."], "members": [{"member": "hafnon, HfSiO₄", "note": "In r²SCAN it lies 1% above the host's phonon bands, but so near them that the longest longitudinal optical waves, which the cell lacks, may reach it. The light atom with the largest share is P (26%), which is nearest to O at 1.54 Å and O at 1.54 Å.", "r²SCAN": 1131.0, "HSE06": 1145.0, "PBEsol": 1100.0, "RPBE": 1114.0}, {"member": "zircon, ZrSiO₄", "note": "In r²SCAN it lies 2% above the host's phonon bands, but so near them that the longest longitudinal optical waves, which the cell lacks, may reach it. The light atom with the largest share is P (28%), which is nearest to O at 1.54 Å and O at 1.54 Å.", "r²SCAN": 1124.0, "HSE06": 1139.0, "PBEsol": 1089.0, "RPBE": 1100.0}, {"member": "α-quartz SiO₂", "note": "In r²SCAN no such mode was found."}], "agreement": {"margin": 10.0, "all methods": {"on_each_member's_sign": {"agree": 2, "disagree": 0}, "on_each_pair's_order": {"agree": 0, "disagree": 0, "too_close_to_tell": 1}}, "HSE06 against r²SCAN": {"on_each_member's_sign": {"agree": 2, "disagree": 0}, "on_each_pair's_order": {"agree": 0, "disagree": 0, "too_close_to_tell": 1}, "mean_difference": 14.5, "mean_absolute_difference_as_percent_of_the_mean_size": 1.3, "mean_absolute_difference_in_changes_between_members_as_percent_of_their_mean_size": null}, "PBEsol against r²SCAN": {"on_each_member's_sign": {"agree": 2, "disagree": 0}, "on_each_pair's_order": {"agree": 0, "disagree": 0, "too_close_to_tell": 1}, "mean_difference": -33.0, "mean_absolute_difference_as_percent_of_the_mean_size": 2.9, "mean_absolute_difference_in_changes_between_members_as_percent_of_their_mean_size": null}, "RPBE against r²SCAN": {"on_each_member's_sign": {"agree": 2, "disagree": 0}, "on_each_pair's_order": {"agree": 0, "disagree": 0, "too_close_to_tell": 1}, "mean_difference": -20.5, "mean_absolute_difference_as_percent_of_the_mean_size": 1.8, "mean_absolute_difference_in_changes_between_members_as_percent_of_their_mean_size": null}}}]}